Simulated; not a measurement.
{"series": "Ordered monolayers: R–PO(OH)₂ → RPO₃* + H₂; bare Cu(100); 5.26 molecules per nm²", "what_changes": "the tail", "about": "These values are gathered from the members' own records, and the series may have further members that aren't given here. A pair of members is compared in the methods that have both. The methods disagree on it if two put it in opposite orders, each by more than any stated margin, and it's otherwise too close to tell if one is within that margin. Signs are counted likewise. A percentage is null where the mean size is within the margin. Agreement between methods doesn't show that they're right.", "quantities": [{"quantity": "the energy of the equation, per molecule, in eV", "methods_and_checks": ["Plane-wave PAW DFT in VASP 6.6.1, at 0 K with no vibrations. rev-vdW-DF2 relaxed the structures, and r²SCAN+rVV10, optB88-vdW and BEEF-vdW are single points on those. These calculations missed our marks against measured monolayers, as their changes of work function are off by 69 to 87%, mostly too negative, and their energies are unchecked. A second, harder search of 55 random layers found a packing over 0.1 eV lower for 3 of them, by up to 0.3 eV (16%). It moved their changes of work function, which depend strongly on the packing, by about 0.14 eV (12%) on average, and by up to 1.6 eV."], "members": [{"member": "R = butyl", "note": "This layer is overcrowded: in rev-vdW-DF2 that of 3.94 per nm², at -1.54 eV a molecule, is lower even per area.", "rev-vdW-DF2": -0.57, "r²SCAN+rVV10": -1.0, "optB88-vdW": -0.86, "BEEF-vdW": 0.12}, {"member": "R = phenyl", "note": "This layer is overcrowded: in rev-vdW-DF2 that of 3.94 per nm², at -1.59 eV a molecule, is lower even per area.", "rev-vdW-DF2": -0.61, "r²SCAN+rVV10": -1.07, "optB88-vdW": -0.9, "BEEF-vdW": 0.18}, {"member": "R = octyl", "note": "This layer is overcrowded: in rev-vdW-DF2 that of 3.94 per nm², at -1.86 eV a molecule, is lower even per area.", "rev-vdW-DF2": -0.91, "r²SCAN+rVV10": -1.36, "optB88-vdW": -1.34, "BEEF-vdW": -0.1}, {"member": "R = dodecyl", "note": "This layer is overcrowded: in rev-vdW-DF2 that of 3.94 per nm², at -2.20 eV a molecule, is lower even per area.", "rev-vdW-DF2": -1.26, "r²SCAN+rVV10": -1.72, "optB88-vdW": -1.83, "BEEF-vdW": -0.34}, {"member": "R = octadecyl", "note": "This layer is overcrowded: in rev-vdW-DF2 that of 4.51 per nm², at -2.42 eV a molecule, is lower even per area.", "rev-vdW-DF2": -1.79, "r²SCAN+rVV10": -2.27, "optB88-vdW": -2.58, "BEEF-vdW": -0.68}], "agreement": {"margin": 0.1, "all methods": {"on_each_member's_sign": {"agree": 2, "disagree": 2, "too_close_to_tell": 1}, "on_each_pair's_order": {"agree": 9, "disagree": 0, "too_close_to_tell": 1}}, "r²SCAN+rVV10 against rev-vdW-DF2": {"on_each_member's_sign": {"agree": 5, "disagree": 0}, "on_each_pair's_order": {"agree": 9, "disagree": 0, "too_close_to_tell": 1}, "mean_difference": -0.456, "mean_absolute_difference_as_percent_of_the_mean_size": 44.4, "mean_absolute_difference_in_changes_between_members_as_percent_of_their_mean_size": 3.6}, "optB88-vdW against rev-vdW-DF2": {"on_each_member's_sign": {"agree": 5, "disagree": 0}, "on_each_pair's_order": {"agree": 9, "disagree": 0, "too_close_to_tell": 1}, "mean_difference": -0.474, "mean_absolute_difference_as_percent_of_the_mean_size": 46.1, "mean_absolute_difference_in_changes_between_members_as_percent_of_their_mean_size": 41.4}, "BEEF-vdW against rev-vdW-DF2": {"on_each_member's_sign": {"agree": 2, "disagree": 2, "too_close_to_tell": 1}, "on_each_pair's_order": {"agree": 9, "disagree": 0, "too_close_to_tell": 1}, "mean_difference": 0.864, "mean_absolute_difference_as_percent_of_the_mean_size": 84.0, "mean_absolute_difference_in_changes_between_members_as_percent_of_their_mean_size": 31.4}}}, {"quantity": "the change of work function, in eV", "methods_and_checks": ["Plane-wave PAW DFT in VASP 6.6.1, at 0 K with no vibrations. rev-vdW-DF2 relaxed the structures, and r²SCAN+rVV10, optB88-vdW and BEEF-vdW are single points on those. These calculations missed our marks against measured monolayers, as their changes of work function are off by 69 to 87%, mostly too negative, and their energies are unchecked. A second, harder search of 55 random layers found a packing over 0.1 eV lower for 3 of them, by up to 0.3 eV (16%). It moved their changes of work function, which depend strongly on the packing, by about 0.14 eV (12%) on average, and by up to 1.6 eV."], "members": [{"member": "R = butyl", "note": "This layer is overcrowded: in rev-vdW-DF2 that of 3.94 per nm², at -1.54 eV a molecule, is lower even per area.", "rev-vdW-DF2": 0.38, "r²SCAN+rVV10": 0.5, "optB88-vdW": 0.44, "BEEF-vdW": 0.62}, {"member": "R = phenyl", "note": "This layer is overcrowded: in rev-vdW-DF2 that of 3.94 per nm², at -1.59 eV a molecule, is lower even per area.", "rev-vdW-DF2": -0.11, "r²SCAN+rVV10": 0.02, "optB88-vdW": -0.04, "BEEF-vdW": 0.13}, {"member": "R = octyl", "note": "This layer is overcrowded: in rev-vdW-DF2 that of 3.94 per nm², at -1.86 eV a molecule, is lower even per area.", "rev-vdW-DF2": 0.32, "r²SCAN+rVV10": 0.45, "optB88-vdW": 0.4, "BEEF-vdW": 0.57}, {"member": "R = dodecyl", "note": "This layer is overcrowded: in rev-vdW-DF2 that of 3.94 per nm², at -2.20 eV a molecule, is lower even per area.", "rev-vdW-DF2": 0.32, "r²SCAN+rVV10": 0.45, "optB88-vdW": 0.41, "BEEF-vdW": 0.57}, {"member": "R = octadecyl", "note": "This layer is overcrowded: in rev-vdW-DF2 that of 4.51 per nm², at -2.42 eV a molecule, is lower even per area.", "rev-vdW-DF2": 0.31, "r²SCAN+rVV10": 0.44, "optB88-vdW": 0.37, "BEEF-vdW": 0.55}], "agreement": {"margin": 0.3, "all methods": {"on_each_member's_sign": {"agree": 4, "disagree": 0, "too_close_to_tell": 1}, "on_each_pair's_order": {"agree": 4, "disagree": 0, "too_close_to_tell": 6}}, "r²SCAN+rVV10 against rev-vdW-DF2": {"on_each_member's_sign": {"agree": 4, "disagree": 0, "too_close_to_tell": 1}, "on_each_pair's_order": {"agree": 4, "disagree": 0, "too_close_to_tell": 6}, "mean_difference": 0.128, "mean_absolute_difference_as_percent_of_the_mean_size": null, "mean_absolute_difference_in_changes_between_members_as_percent_of_their_mean_size": null}, "optB88-vdW against rev-vdW-DF2": {"on_each_member's_sign": {"agree": 4, "disagree": 0, "too_close_to_tell": 1}, "on_each_pair's_order": {"agree": 4, "disagree": 0, "too_close_to_tell": 6}, "mean_difference": 0.072, "mean_absolute_difference_as_percent_of_the_mean_size": null, "mean_absolute_difference_in_changes_between_members_as_percent_of_their_mean_size": null}, "BEEF-vdW against rev-vdW-DF2": {"on_each_member's_sign": {"agree": 4, "disagree": 0, "too_close_to_tell": 1}, "on_each_pair's_order": {"agree": 4, "disagree": 0, "too_close_to_tell": 6}, "mean_difference": 0.244, "mean_absolute_difference_as_percent_of_the_mean_size": null, "mean_absolute_difference_in_changes_between_members_as_percent_of_their_mean_size": null}}}]}